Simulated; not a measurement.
{"material": "Fm-3m Ca(100) on I-42m Cu₂HgSiTe₄(001)", "family": "metals on semiconductors and insulators", "design": {"substrate": "Cu2HgSiTe4", "film": "Ca", "fit": 1}, "method": "Our DFT code. r²SCAN+rVV10 with PAW at 480 eV and a dipole correction, on two stoichiometric slabs that meet at one interface, in vacuum. A metal's slab is about 12 Å thick, and another's about 18 to 22 Å, or less in the densest crystals. The learned potential PET-MAD, with D3, thins the strained film, relaxes each slab's far face, and searches the placings of a few stored endings. It moves a magnetic metal, and some other magnets, only as a whole, and those thin as a usual metal does. For up to three pairs of endings, DFT then relaxes up to 6 Å on each side of the interface, with the rest of the film rigid, and the same atoms of each slab alone. The values are those of the pair with the highest work of separation less the cost of its two cuts, which is the potential's less what the bare slabs gain in DFT. Band edges are the unstrained bulk crystals' in HSE06, plus spin–orbit shifts from r²SCAN in VASP where an element is as heavy as Cu (in a magnet, only with Se, Br, Te or I). They are lined up by the atoms' potentials in each slab's middle, and followed to the interface along any field there. Where a metal's carriers enter r²SCAN's own bands, they are read just behind the relaxed atoms. The crystals were relaxed once beforehand in VASP's r²SCAN+rVV10, and PET-MAD ranked their faces.", "check_against_measurements": {"summary": "The barriers were compared with published measurements on 249 pairs, whatever face was measured and with a pair's two barriers related by its measured gap, and were 0.45 eV off for electrons and 0.53 for holes (root mean square), with the largest misses on wide gaps. Their differences between two substrates under one metal beat predicting none, though for electrons only narrowly without the gaps of over 5 eV, but those between two metals on one substrate didn't: they were 0.44 eV off against 0.38, though 70% of those measured at 0.2 eV or more had the right sign. The works were compared with those of 62 pairs, mostly from liquid drops on ceramics or glass and then raised by 28% (the median by which the solid metals' calculated surface energies exceed their liquids' measured surface tensions), and were 0.76 J/m² too high on average, most of all on nitrides, SiC and diamond, and their differences were worse than predicting none (1.04 against 0.54 J/m²). The dipole is unchecked. Where two metals' barriers were calculated to differ by 0.65 eV or more, the measured difference was typically a third of that, so a ranking of metals is the calculation's, and may not hold in real contacts. The 25 electron barriers that were calculated at 0.6 eV or less, with 1.5 eV or more for holes, were 0.5 eV too low on average. About a fifth of the library was added after this comparison: most of its magnets, ordered alloys and semimetals, every crystal of over 24 atoms, and those with Pr, Nd or a noble gas. Eleven electron barriers with those metals, seven of them Cr's, were then 0.77 eV off, or 0.43 without Cr on BN, which was 2.2 eV too low. Three more were stopped unfinished.", "properties": {"electron barrier": {"bar": "missed, with an error in a change of substrate of 0.63 eV, against a bar of 0.40 and 1.31 for predicting no change", "least_change_taken_as_resolved": "0.65 eV"}, "hole barrier": {"bar": "missed, with an error in a change of substrate of 0.80 eV, against a bar of 0.40 and 1.71 for predicting no change", "least_change_taken_as_resolved": "0.8 eV"}}, "failed": {"a barrier's change between two metals on one substrate": "an error of 0.44 eV, against a bar of 0.40 and 0.38 for predicting no change", "work of separation": "an error in a change of 1.04 J/m², against a bar of 0.45 and 0.54 for predicting no change"}}, "known_limit": "Against measurements of liquid metals on crystals with a gap, this method's works of separation did worse than predicting no change. They are those of ideal, clean faces, and can be many times the measured ones, above all on diamond, SiC and nitrides. Our DFT code often warns that a k-mesh, which is shifted off Γ, lacks the crystal's symmetry. For 107 bulk crystals with that warning, the HSE06 gaps were within 0.1 eV of VASP's. Its effect on the slabs is untested.", "no_result": "In the learned potential PET-MAD the two crystals' atoms mix at once, so the search found no abrupt interface.", "run_times": ["r²SCAN+rVV10 potentials and edges of a bulk crystal in our DFT code (8 atoms): 10 s on 16 vCPUs (AMD EPYC).", "HSE06 band edges of a bulk crystal in our DFT code (8 atoms): 24 s on 16 vCPUs (AMD EPYC)."]}